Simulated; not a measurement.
{"property": "how strain changes a point defect's energies", "host": "SiGe ordered as zinc blende", "formula": "SiGe", "defect": "Ag on a site of Si", "symbol": "Ag_Si", "method": "Plane-wave PAW DFT, in a supercell of 256 sites with one k-point away from Γ, Gaussian smearing of 0.01 eV and no symmetry, at 0 K and without vibrations, dispersion or spin–orbit coupling. Each charge starts from its own lowest site, structure and spin, which a search of many sites, rebonded shapes and random moves had found in r²SCAN and HSE06, without strain. Other low shapes or spins were tried again here, and any that came lower was taken. HSE06 relaxed the atoms to 0.005 eV/Å without strain, and to 0.01 at each strain of the series. DD-r²SCAN and r²SCAN each moved the atoms again, without strain. Each method has its own lattice and elastic constants, and its cutoff's middle is 390 eV in HSE06, 450 eV in DD-r²SCAN and 450 eV in r²SCAN. DD-r²SCAN is a dielectric-dependent global hybrid on r²SCAN, whose 7.7% of exact exchange is the inverse of r²SCAN's optical permittivity. G₀W₀ gives only the slope of the host's gap, on r²SCAN's orbitals and lattice and among 6×6×6 k-points. Each relaxed cell was searched for lower electronic states, with an open shell's net spin held. A strained one starts from the unstrained structure and magnetic order, so another form may come lower under strain. Dipoles come from the stress less the perfect supercell's, averaged over the defect's own symmetry. Charged formation energies have Kumagai and Oba's correction, with r²SCAN's static permittivity and its slope in the strain. Their dipoles take the band edge's own slope, in place of the program's estimated offset.", "known_error": "Against measurements, and as a share of their mean size, HSE06 missed the volumes of 12 dopants in Si, Ge, GaAs and diamond by 20% on average, the pressure shifts of 16 levels in Si, Ge, GaAs and InP by 19%, and the traceless dipoles of 6 defects in Si and diamond by 26%, with every clear sign right. Most of those levels' shifts are largely the band's own. No other host was checked, and so no oxide or nitride.", "definitions": "Strain and stress are positive in tension. The conventional cell's a lies along x and its b in the plane of x and y, and tensors are listed as xx, yy, zz, yz, xz and xy. The elastic dipole is minus the formation energy's slope in the strain, with the atoms' chemical potentials fixed. The relaxation volume is that energy's slope in the pressure, where 1 Å³ is 6.24 meV/GPa. It's the crystal's change of volume at a fixed number of sites. An atom's listed neighbours are only its nearest, and may leave out bonds that are over about a tenth longer. A charged defect's values depend on where its electrons go, and have the Fermi level tied to the valence band's top unless they name the conduction band. Where a strain splits either edge, dipoles and slopes take its mean, while the series takes the highest valence state and the lowest conduction one. Under biaxial strain the crystal is a film on the named plane with a free face, and under uniaxial stress a bar along the named direction with free sides, both by linear elasticity. Planes or directions that are alike in HSE06 are listed apart where another method tells them apart. They may be alike only by chance. Otherwise that method's state has less symmetry, or a slight distortion was averaged away in HSE06, and then which of them is singled out is arbitrary. Slopes are for the printed orientation under each equivalent plane or direction. The series takes at each sign the one that lowers the energy most, as if the defect could turn. Each charge is oriented and turned by itself, so the difference of two charges' printed slopes needn't be a level's.", "notes": ["At the charge +1: Another spin lay close in the search, so the spin is uncertain.", "At the charge 0: The search's lowest state in HSE06 had three unpaired electrons. A distorted one with a single unpaired electron was chosen by hand instead, as the likelier real state, so it needn't be HSE06's lowest.", "At the charge -1: Another spin lay close in the search, so the spin is uncertain.", "By the search it can also take the charge -2, at which it wasn't strained.", "At a biaxial strain of -1% in HSE06, the charge 0 may have changed its form, as an atom moved 0.20 Å and its energy is 27 meV lower than the stresses account for.", "At a biaxial strain of +1% in HSE06, the charge 0 may have changed its form, as an atom moved 0.18 Å and its energy is 16 meV lower than the stresses account for.", "In r²SCAN the dipole of the charge -1 has other axes than in HSE06, so that state has turned or taken another distortion.", "At a biaxial strain of -1% in HSE06, the charge -1 may have changed its form, as its energy is 24 meV lower than the stresses account for."], "host_crystal": {"space_group": "F-43m", "a_b_c_Å": {"HSE06": [5.551, 5.551, 5.551], "DD-r²SCAN": [5.539, 5.539, 5.539], "r²SCAN": [5.547, 5.547, 5.547]}, "volume_per_atom_Å3": {"HSE06": 21.38, "DD-r²SCAN": 21.24, "r²SCAN": 21.33}, "bulk_modulus_GPa": {"HSE06": 85, "DD-r²SCAN": 87, "r²SCAN": 84}, "elastic_constants_in_HSE06_GPa": {"C11": 150, "C12": 53, "C44": 76}, "band_gap_eV": {"HSE06": 1.1, "DD-r²SCAN": 1.08, "r²SCAN": 0.77}, "gap_under_pressure_meV_per_GPa": {"HSE06": -17.6, "DD-r²SCAN": -16.5, "r²SCAN": -17.5, "G₀W₀": -11.4}, "dipole_to_add_per_unit_charge_for_the_conduction_band_in_HSE06_eV": [-1.5, -1.5, -1.5, 0.0, 0.0, 0.0]}, "states": [{"charge": 1, "net_spin_μB": 2, "structure_in_HSE06": {"point_group_within_0.04_Å": "3m", "in_words": "One Ag has 4 Ge at 2.54 to 2.60 Å, and lies on a site of Si, which in the perfect crystal has 4 neighbours at a mean 2.40 Å. The largest moments, in μB, are 0.29 on Ag, 0.25 on Ge, 0.24 on Ge and 0.24 on Ge.", "nearest_atoms_Å": ["Ag 0.00 0.00 0.00", "Ge 1.42 -1.42 -1.55", "Ge -1.55 -1.42 1.42", "Ge 1.42 1.55 1.42", "Ge -1.50 1.50 -1.50"]}, "Bader_charges_and_volumes_in_HSE06": "Ag -0.23 e and 24.9 Å³; the perfect host's Ge -0.29 e and 23.2 Å³; the perfect host's Si +0.29 e and 19.6 Å³", "elastic_dipole_eV": {"HSE06": [4.3, 4.3, 4.3], "DD-r²SCAN": [4.0, 4.0, 4.0, 2.7, -2.7, 2.7]}, "relaxation_volume_Å3": {"HSE06": 8.1, "DD-r²SCAN": 7.4, "r²SCAN": 7.3}, "relaxation_volume_with_the_Fermi_level_at_the_conduction_band_Å3": {"HSE06": 5.2, "DD-r²SCAN": 4.8, "r²SCAN": 4.5}, "slopes_of_the_formation_energy": {"meV_per_%_of_biaxial_strain": {"(0 0 1), (0 1 0), (1 0 0)": {"HSE06": -55, "DD-r²SCAN": -52, "r²SCAN": -50}}, "meV_per_%_of_strain_under_uniaxial_stress": {"[1 1 0], [1 0 -1], [0 1 1]": {"HSE06": -54, "DD-r²SCAN": -53, "r²SCAN": -51}, "[1 -1 0], [0 1 -1], [1 0 1]": {"HSE06": 1, "DD-r²SCAN": 3, "r²SCAN": 3}}}}, {"charge": 0, "net_spin_μB": 1, "structure_in_HSE06": {"point_group_within_0.04_Å": "3m", "in_words": "One Ag has 4 Ge at 2.52 to 2.55 Å, and lies on a site of Si, which in the perfect crystal has 4 neighbours at a mean 2.40 Å. The largest moments, in μB, are -0.25 on Ge, 0.21 on Ge, 0.21 on Ge and 0.21 on Ge.", "nearest_atoms_Å": ["Ag 0.00 0.00 0.00", "Ge 1.46 -1.45 -1.46", "Ge -1.45 1.46 -1.46", "Ge 1.46 1.46 1.45", "Ge -1.47 -1.47 1.47"]}, "Bader_charges_and_volumes_in_HSE06": "Ag -0.24 e and 24.5 Å³", "elastic_dipole_eV": {"HSE06": [4.1, 4.1, 4.1, 0.0, 0.0, 0.0], "DD-r²SCAN": [0.0, 0.0, 0.0], "r²SCAN": [3.7, 3.7, 3.7, 0.0, 0.0, 0.0]}, "relaxation_volume_Å3": {"HSE06": 7.7, "DD-r²SCAN": 7.1, "r²SCAN": 7.0}, "slopes_of_the_formation_energy": {"meV_per_%_of_biaxial_strain": {"(0 0 1), (0 1 0), (1 0 0)": {"HSE06": -53, "DD-r²SCAN": -50, "r²SCAN": -48}}, "meV_per_%_of_strain_under_uniaxial_stress": {"[1 1 0], [1 -1 0], [1 0 -1], [0 1 1], [0 1 -1], [1 0 1]": {"HSE06": -25, "DD-r²SCAN": -24, "r²SCAN": -23}}}}, {"charge": -1, "net_spin_μB": 2, "structure_in_HSE06": {"point_group_within_0.04_Å": "mm2", "in_words": "One Ag has 4 Ge at 2.46 to 2.53 Å, and lies on a site of Si, which in the perfect crystal has 4 neighbours at a mean 2.40 Å. The largest moments, in μB, are 0.30 on Ag, 0.27 on Ge, 0.27 on Ge and 0.10 on Ge.", "nearest_atoms_Å": ["Ag 0.00 0.00 0.00", "Ge -1.48 1.30 -1.48", "Ge 1.48 1.30 1.48", "Ge 1.44 -1.51 -1.44", "Ge -1.44 -1.51 1.44"]}, "Bader_charges_and_volumes_in_HSE06": "Ag -0.27 e and 24.1 Å³", "elastic_dipole_eV": {"HSE06": [5.0, 1.8, 5.0, 0.0, 4.2, 0.0], "DD-r²SCAN": [4.9, 1.6, 4.9, 0.0, 4.3, 0.0], "r²SCAN": [1.5, 1.5, 7.7, 0.0, 1.0, 0.0]}, "relaxation_volume_Å3": {"HSE06": 7.4, "DD-r²SCAN": 7.0, "r²SCAN": 6.8}, "relaxation_volume_with_the_Fermi_level_at_the_conduction_band_Å3": {"HSE06": 10.2, "DD-r²SCAN": 9.6, "r²SCAN": 9.6}, "slopes_of_the_formation_energy": {"meV_per_%_of_biaxial_strain": {"(0 0 1)": {"HSE06": -32, "DD-r²SCAN": -31, "r²SCAN": 24}, "(0 1 0)": {"HSE06": -87, "DD-r²SCAN": -86, "r²SCAN": -82}, "(1 0 0)": {"HSE06": -32, "DD-r²SCAN": -31, "r²SCAN": -81}}, "meV_per_%_of_strain_under_uniaxial_stress": {"[1 1 0], [1 -1 0]": {"HSE06": -16, "DD-r²SCAN": -15, "r²SCAN": 12}, "[1 0 -1]": {"HSE06": 2, "DD-r²SCAN": 3, "r²SCAN": -29}, "[0 1 1], [0 1 -1]": {"HSE06": -16, "DD-r²SCAN": -15, "r²SCAN": -39}, "[1 0 1]": {"HSE06": -86, "DD-r²SCAN": -86, "r²SCAN": -50}}}}], "levels": [{"transition": "(+1/0)", "above_the_valence_band_eV": {"HSE06": 0.2, "DD-r²SCAN": 0.17, "r²SCAN": 0.06}, "growth_of_its_distance_from_the_valence_band_meV_per_GPa": {"HSE06": -2, "DD-r²SCAN": -2, "r²SCAN": -2}, "growth_of_its_distance_from_the_conduction_band_meV_per_GPa": {"HSE06": -15, "DD-r²SCAN": -15, "r²SCAN": -16}}, {"transition": "(0/-1)", "above_the_valence_band_eV": {"HSE06": 0.5, "DD-r²SCAN": 0.5, "r²SCAN": 0.36}, "growth_of_its_distance_from_the_valence_band_meV_per_GPa": {"HSE06": -2, "DD-r²SCAN": -1, "r²SCAN": -2}, "growth_of_its_distance_from_the_conduction_band_meV_per_GPa": {"HSE06": -16, "DD-r²SCAN": -16, "r²SCAN": -16}}], "agreement_of_the_methods": "Each of the defect's volumes and slopes has 3 methods. Of the 18 that aren't close to zero, they differ on the sign of 3 (the biaxial slope for the charge -1 on (0 0 1), the uniaxial slope for the charge -1 on [1 1 0] and the uniaxial slope for the charge -1 on [1 0 -1]), and their range is a median 9% of the largest size.", "series_in_HSE06": {"hydrostatic_pressure": {"volume_change_%": [-1.5, 0.0, 1.5], "pressure_GPa": [1.32, 0.0, -1.23], "band_gap_eV": [1.074, 1.096, 1.118], "charge_+1": {"change_in_formation_energy_meV": [64, 0, -64], "the_same_at_the_conduction_band_meV": [41, 0, -43], "mean_distance_from_Ag_to_its_4_nearest_Ge_Å": [2.538, 2.553, 2.569]}, "charge_0": {"change_in_formation_energy_meV": [61, 0, -61], "mean_distance_from_Ag_to_its_4_nearest_Ge_Å": [2.515, 2.528, 2.541]}, "charge_-1": {"change_in_formation_energy_meV": [58, 0, -60], "mean_distance_from_Ag_to_its_4_nearest_Ge_Å": [2.483, 2.495, 2.508]}, "(+1/0)_above_the_valence_band_eV": [0.197, 0.199, 0.202], "(0/-1)_above_the_valence_band_eV": [0.499, 0.502, 0.503]}, "biaxial_strain_on_(0 0 1)_unless_another_is_named": {"strain_%": [-2.0, -1.0, 0.0, 1.0, 2.0], "stress_GPa": [-3.53, -1.71, 0.0, 1.6, 3.09], "volume_change_per_unit_strain": 1.29, "band_gap_eV": [0.855, 0.977, 1.096, 0.923, 0.755], "rise_of_the_valence_top_beyond_its_mean_slope_meV": [99, 47, 0, 88, 174], "what_spin–orbit_coupling_would_add_to_that_rise_meV": [1, 0, 0, -29, -40], "charge_+1": {"change_in_formation_energy_meV": [98, 61, 0, -21, -73], "the_same_at_the_conduction_band_meV": [-144, -58, 0, -194, -414], "mean_distance_from_Ag_to_its_4_nearest_Ge_Å": [2.524, 2.536, 2.553, 2.56, 2.571]}, "charge_0": {"change_in_formation_energy_meV": [-155, -48, 0, -120, -276], "mean_distance_from_Ag_to_its_4_nearest_Ge_Å": [2.484, 2.497, 2.528, 2.523, 2.533]}, "charge_-1": {"plane": ["(0 0 1)", "(0 0 1)", null, "(0 1 0)", "(0 1 0)"], "change_in_formation_energy_meV": [-182, -77, 0, -180, -364], "mean_distance_from_Ag_to_its_4_nearest_Ge_Å": [2.469, 2.48, 2.495, 2.506, 2.517]}, "(+1/0)_above_the_valence_band_eV": [-0.053, 0.09, 0.199, 0.1, -0.003], "notes": ["At -2% and +2%, (+1/0) lies in the valence band, so the charge +1 isn't stable in the gap there, though the supercell holds it."], "(0/-1)_above_the_valence_band_eV": [0.475, 0.473, 0.502, 0.442, 0.413]}, "uniaxial_stress_along_[1 1 0]_unless_another_is_named": {"strain_%": [-1.0, 0.0, 1.0], "stress_GPa": [-1.62, 0.0, 1.55], "volume_change_per_unit_strain": 0.62, "band_gap_eV": [0.991, 1.096, 1.006], "rise_of_the_valence_top_beyond_its_mean_slope_meV": [71, 0, 42], "what_spin–orbit_coupling_would_add_to_that_rise_meV": [-24, 0, -8], "charge_+1": {"direction": ["[1 -1 0]", null, "[1 1 0]"], "change_in_formation_energy_meV": [35, 0, -15], "the_same_at_the_conduction_band_meV": [-70, 0, -106], "mean_distance_from_Ag_to_its_4_nearest_Ge_Å": [2.543, 2.553, 2.559]}, "charge_0": {"direction": ["[1 -1 0]", null, "[1 1 0]"], "change_in_formation_energy_meV": [21, 0, -82], "mean_distance_from_Ag_to_its_4_nearest_Ge_Å": [2.523, 2.528, 2.517]}, "charge_-1": {"direction": ["[1 0 -1]", null, "[1 0 1]"], "change_in_formation_energy_meV": [-77, 0, -128], "mean_distance_from_Ag_to_its_4_nearest_Ge_Å": [2.491, 2.495, 2.5]}, "(+1/0)_above_the_valence_band_eV": [0.185, 0.199, 0.133], "(0/-1)_above_the_valence_band_eV": [0.404, 0.502, 0.456]}}, "run_times": ["r²SCAN relaxation and search for lower states of the perfect supercell, in the DFT code (256 atoms): 131 s on 32 vCPUs (AMD EPYC).", "r²SCAN relaxation, in the DFT code, 7 runs (256 atoms): 340 to 1,161 s each on 16 vCPUs (AMD EPYC, Intel Xeon).", "HSE06 relaxation and search for lower states of the perfect supercell, in the DFT code (256 atoms): 55 s on one H200.", "HSE06 relaxation, in the DFT code, 4 runs (256 atoms): 23 to 107 s each on one H100.", "HSE06 relaxation and search for lower states, in the DFT code, 6 runs (256 atoms): 108 to 266 s each on one H100.", "HSE06 relaxations and searches for lower states under strain of the perfect supercell, in the DFT code, 6 runs (256 atoms): 92 to 180 s each on one H200.", "HSE06 relaxations and searches for lower states under strain, in the DFT code, 3 runs (256 atoms): 532 to 756 s each on one H100.", "HSE06 relaxations and searches for lower states under strain of the perfect supercell, in the DFT code (256 atoms): 205 s on one H100.", "DD-r²SCAN relaxation and search for lower states of the perfect supercell, in the DFT code (256 atoms): 74 s on one H200.", "DD-r²SCAN relaxation and search for lower states, in the DFT code, 3 runs (256 atoms): 104 to 208 s each on one H100.", "r²SCAN relaxation and search for lower states, in the DFT code, 3 runs (256 atoms): 769 to 5,921 s each on 32 vCPUs (AMD EPYC, Intel Xeon)."]}